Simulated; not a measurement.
{"film": "amorphous Ga–Sn oxide (Ga:Sn = 1:1)", "defect": "one H in an oxygen vacancy", "series": "Single H atoms in oxygen vacancies in amorphous Ga–Sn oxide (Ga:Sn = 1:1), from site to site", "method": "Plane-wave PAW DFT in our DFT code, at the one k-point (¼, ¼, ¼) and at the film's own fixed lattice. r²SCAN found the structures, with the middle of a smooth cutoff at 330 eV in the searches and then at 540 eV. HSE06, DD-PBE0 and HISS are single points at those structures, at 510 eV. DD-PBE0 has 1/ε∞ = 0.279 of exact exchange, by the film's calculated ε∞, and HISS is a double range-separated hybrid. An even number of electrons was relaxed without spin, and then tested for a lower magnetic state in r²SCAN, but in the hybrids only at saddles with a narrow gap. \"HSE06, relaxed\" is no single point, but has each structure converged again in HSE06. At each charge DFT relaxed starting structures about the site, and for a full shell that stayed there a learned potential proposed more. The lowest form at the site was taken, which needn't be the lowest in the cell. Where hops were searched, it then settled, step by step, into any lower minimum that it reaches with its electrons kept, either over less than 0.2 eV or, if that minimum is no hop away, by a way no higher than its lowest hop. Values are for the settled form unless they say otherwise. Only forms with the H on metal were searched, and a hydroxyl beside trapped electrons may lie lower, as one did by 1.1 eV in r²SCAN in a cell of amorphous SnO₂. Further electrons count as the defect's if a metal within 4.2 Å of the H has a good share of them, so their trap may be a new bond beside it. Some starts at −1 moved metals, an O or the H by 1 to 3 Å to make room for one, and how fast such a form arises is unknown. The learned potential followed up only the first round of those starts, and only where that gave a new or lower form. A hop moves an O or H by over 1.5 Å to another site, or changes what an H is bonded to. It keeps any trapped electrons at every minimum and saddle on its way, and in r²SCAN has a barrier back of at least 0.15 eV. Its barrier is r²SCAN's highest saddle over the start, with no zero-point energy or correction for images. Where it has several, those within 0.1 eV of that one were tested too, and some lower ones, as where its prefactor is large. Its rate adds the waiting time over any of them that lengthens the wait by a quarter or more in some method. An untested one may still be the slowest. A rate is along that one way, and counts no time in any minimum but the start. A hop's end may fall further. A single hop may be undone, so these aren't the activation energies of diffusion. Climbing-image nudged elastic bands (NEBs) ran towards the likeliest neighbouring minima. A saddle was sought at each hump, and any that converged was relaxed down both sides, until saddles, or NEBs with no hump, joined the two ends, or a few rounds had run. The lowest hops found are given, with each sort of end in turn. Rates are from harmonic transition-state theory with quantum modes and no thermal expansion, times Skodje and Truhlar's tunnelling factor for a parabolic barrier. A prefactor is one saddle's rate divided by exp(−barrier/kT), so it includes the zero-point energy, which the barrier leaves out. Every method's rate has r²SCAN's prefactor, in which any other mode within 15 cm⁻¹ of zero counts as 15. The modes are the whole cell's, at the lower cutoff. Structures and charges are r²SCAN's. A metal counts as bonded to O and to H within 2.35 and 2.2 Å for Ga and 2.6 and 2.35 Å for Sn. A bond to O is broken or made if it passes that by 0.15 Å on both sides. Coordinates are in Å from the O, the vacant site, the H or the middle of two H.", "film's_making": "The film is modelled by 6 cubic and periodic cells of 154 atoms, with no surface and no hydrogen of their own. They're fully oxidised (Ga at +3, Sn at +4), so no cation dopes them, and they have no carriers. A learned potential cooled each from a melt, at 30 K/ps from 1,900 to 700 K, at no pressure. Its cations began mixed at random, and cells so small can't show whether they would separate. r²SCAN relaxed the cells to zero pressure, though a cube keeps a shear stress, mostly of 1 to 2 GPa, and aged them: it put a vacancy (neutral, and +2) or a proton at each O, or a hydride beside each metal atom, relaxed, undid that and relaxed again, and kept forms that were over 0.04 eV lower with no O–O or metal–metal bond. A wider search can still find lower ones. A sputtered or ALD film isn't made so, and its structure may differ.", "known_errors": "A random sample of defects was repeated, across some tens of amorphous oxides of In or Sn with various other cations. At the same structures, 55 r²SCAN barriers differed in VASP by 0.04 eV (root mean square; 5% of their mean). Against the RPA at the same structures, 227 barriers differed by 14% of their mean in r²SCAN, 8% in HSE06, 7% in DD-PBE0 and 18% in HISS (root mean squares). On average r²SCAN's were 7% lower, and HISS's 7% higher. The following tests are of the same methods in amorphous In–Ga–Zn oxides, and not in this film. At 34 sites r²SCAN's search was repeated with twice the effort and another seed. Of their 50 lowest barriers, 37 stayed within 0.05 eV. The rest moved by a median of 24%, and three several-fold, mostly as the defect began in another form. At the full cutoff and with opposite finite differences, 12 hops' r²SCAN prefactors moved by 0.08 of a decade (root mean square; 20%), but the harmonic approximation itself wasn't tested. Converged again in cells eight times as large, in r²SCAN at the lower cutoff, 61 barriers moved by 0.10 eV (root mean square; 12% of their mean), and most where the defect rearranges the film widely. Nine more had saddles whose filled level lay over r²SCAN's conduction edge or within 0.3 eV of it, and at least four of those ionised. Even with their electrons kept at the defect, the nine fell by 25% on average (17% in HSE06 at those structures), and two by over 75%.", "lab_check": "Nothing that this method gives for defects in this film has been checked against measurements. Against six measured amorphous oxides with Sn or Mg, HSE06's gaps were on average 31% too narrow, and HISS's and DD-PBE0's 12 and 15% off (root mean squares). What follows is of the same method in oxides of In, Ga and Zn alone. We found no measured barrier or rate that is known to be this defect's, so these values are unchecked. Models of films' anneals and transistors' drift that were built on like calculations have missed their tests against measurements.", "cell": {"atoms": "Ga28 Sn28 O98", "side_Å": 12.47, "film's_density_g/cm³": 5.95}, "site": "cell 3, site 57 (Ga2Sn), an O that was chosen at random, apart from its cell's others", "charges": [{"charge": "+1", "start": {"vacant_O_site_in_the_perfect_film": {"its_metals_(and_how_many_O_each_has)": "Ga at 1.87 Å (5 O), Ga at 1.89 Å (5 O), Sn at 2.04 Å (5 O)", "Bader_charge_e": -1.31, "electron's_potential_energy_over_the_mean_at_O_eV": 0.7}, "hydrogen_is": "H on metal", "hydrogen": [{"nearest_O_Å": 2.481, "its_metals": "Ga at 1.61 Å (3 O), Ga at 1.82 Å (4 O)", "Bader_charge_e": -0.46}]}, "search": "36 relaxations at neighbouring places, 21 NEBs and 27 saddles", "ionising": "It can give electrons to the conduction band, as it becomes a hydroxyl. In r²SCAN the lowest such way found has its top 1.86 eV over the start. That is only an upper bound, and has no rate, since the band lies well over its true edge at this k-point.", "hops": [{"hop": "from H on metal to a hydroxyl", "saddles_on_the_way": 2, "H_moves_Å": [1.54], "film's_change": {"furthest_move": "O by 0.95 Å", "move_over_0.5_Å": "4 O, 1 Sn and 1 Ga", "bonds_broken": "2 Ga–O and 2 Sn–O", "bonds_made": "3 Ga–O"}, "saddle": {"its_unstable_mode_moves_most": "H", "hydrogen": [{"nearest_O_Å": 1.389, "next_O_Å": 2.48, "between_those_O_Å": 2.97, "nearest_O's_metals": "Ga at 1.80 Å (4 O), Sn at 2.03 Å (6 O)", "its_metals": "Sn at 1.99 Å (4 O), Ga at 2.19 Å (4 O)", "Bader_charge_e": 0.05}], "atoms_within_3.5_Å_of_the_moving_H_xyz": "H 0.00 0.00 0.00; O 0.83 0.80 0.77; Sn -0.88 -0.28 -1.76; Ga 0.54 2.06 -0.49; Ga -1.29 -1.95 0.60; O 0.36 -2.07 1.32; O 1.59 -1.67 -1.37; O 0.09 1.55 -2.23; O -1.30 -2.33 -1.21; O -2.75 0.25 -1.43; O -1.00 2.97 -0.08; Ga 1.54 -2.74 0.10; O -1.97 1.22 2.21; Sn 1.72 1.08 2.57; O -2.89 -1.23 1.05; O 0.13 0.04 3.47", "imaginary_wavenumber_cm⁻¹": 1190}, "end": {"hydrogen_is": "a hydroxyl", "hydrogen": [{"nearest_O_Å": 0.976, "next_O_Å": 1.85, "between_those_O_Å": 2.8, "nearest_O's_metals": "Ga at 1.85 Å (4 O), Sn at 2.10 Å (6 O)", "Bader_charge_e": 0.63}], "trapped_electrons": {"of_the_highest_filled_level": "Sn with 4 O has 27% (and gains 0.88 e)"}}, "end_over_the_start_eV": {"r²SCAN": -0.11, "HSE06": -0.29, "DD-PBE0": -0.3, "HISS": -0.37, "HSE06, relaxed": -0.3}, "barrier_eV": {"r²SCAN": 1.04, "HSE06": 0.95, "DD-PBE0": 0.94, "HISS": 0.87, "HSE06, relaxed": 0.96}, "barrier's_range_across_methods": {"eV": 0.17, "percent_of_their_mean": 18}, "zero-point_change_eV": -0.02, "rates": {"100 °C": {"prefactor_THz": 9.0, "log10_of_the_rate_per_second": {"r²SCAN": -1.1, "HSE06": 0.1, "DD-PBE0": 0.3, "HISS": 1.2, "HSE06, relaxed": 0.0}, "range_in_decades": 2.3, "H's_rate_over_D's": 3.9}, "250 °C": {"prefactor_THz": 4.1, "log10_of_the_rate_per_second": {"r²SCAN": 2.6, "HSE06": 3.4, "DD-PBE0": 3.6, "HISS": 4.2, "HSE06, relaxed": 3.4}, "range_in_decades": 1.6, "H's_rate_over_D's": 2.3}, "400 °C": {"prefactor_THz": 3.0, "log10_of_the_rate_per_second": {"r²SCAN": 4.7, "HSE06": 5.3, "DD-PBE0": 5.4, "HISS": 5.9, "HSE06, relaxed": 5.3}, "range_in_decades": 1.3, "H's_rate_over_D's": 1.9}}}, {"hop": "from H on metal to a hydroxyl", "saddles_on_the_way": 1, "H_moves_Å": [2.01], "film's_change": {"furthest_move": "Ga by 0.47 Å", "bonds_broken": "1 Ga–O", "bonds_made": "2 Ga–O"}, "saddle": {"its_unstable_mode_moves_most": "H", "hydrogen": [{"nearest_O_Å": 1.37, "next_O_Å": 2.46, "between_those_O_Å": 2.71, "nearest_O's_metals": "Ga at 1.95 Å (5 O), Sn at 2.06 Å (6 O), Ga at 2.10 Å (5 O)", "its_metals": "Ga at 1.79 Å (3 O)", "Bader_charge_e": 0.03}], "atoms_within_3.5_Å_of_the_moving_H_xyz": "H 0.00 0.00 0.00; O -0.76 0.55 1.00; Ga 0.03 -1.63 -0.74; Ga 1.39 0.97 -1.45; O -1.66 -1.82 0.03; O 0.03 2.25 -1.14; Ga -1.27 2.29 0.31; O 1.22 -0.57 2.31; Ga -2.61 -0.41 0.78; O 2.79 0.68 -0.28; O 1.28 -2.67 0.18; Sn -0.61 0.06 3.00; O -2.94 1.37 0.16; O -2.22 -0.51 -2.47; O 1.00 0.33 -3.20; Sn 2.97 0.44 1.76", "imaginary_wavenumber_cm⁻¹": 1296}, "end": {"hydrogen_is": "a hydroxyl", "hydrogen": [{"nearest_O_Å": 0.973, "next_O_Å": 1.85, "between_those_O_Å": 2.48, "nearest_O's_metals": "Ga at 1.98 Å (5 O), Sn at 2.08 Å (6 O), Ga at 2.27 Å (5 O)", "Bader_charge_e": 0.59}], "trapped_electrons": {"of_the_highest_filled_level": "Ga with 3 O has 22% (and gains 0.74 e), Ga with 3 O has 16% (and gains 0.49 e)", "closest_of_those_metals": "Ga–Ga at 2.60 Å, against 3.70 in the perfect film"}}, "end_over_the_start_eV": {"r²SCAN": 0.42, "HSE06": 0.38, "DD-PBE0": 0.41, "HISS": 0.53, "HSE06, relaxed": 0.37}, "barrier_eV": {"r²SCAN": 1.12, "HSE06": 1.21, "DD-PBE0": 1.27, "HISS": 1.5, "HSE06, relaxed": 1.21}, "barrier's_range_across_methods": {"eV": 0.37, "percent_of_their_mean": 30}, "zero-point_change_eV": -0.1, "rates": {"100 °C": {"prefactor_THz": 410.0, "log10_of_the_rate_per_second": {"r²SCAN": -0.6, "HSE06": -1.8, "DD-PBE0": -2.5, "HISS": -5.6, "HSE06, relaxed": -1.7}, "range_in_decades": 5.1, "H's_rate_over_D's": 4.2}, "250 °C": {"prefactor_THz": 100.0, "log10_of_the_rate_per_second": {"r²SCAN": 3.2, "HSE06": 2.3, "DD-PBE0": 1.8, "HISS": -0.4, "HSE06, relaxed": 2.4}, "range_in_decades": 3.6, "H's_rate_over_D's": 2.3}, "400 °C": {"prefactor_THz": 62.0, "log10_of_the_rate_per_second": {"r²SCAN": 5.4, "HSE06": 4.7, "DD-PBE0": 4.3, "HISS": 2.6, "HSE06, relaxed": 4.7}, "range_in_decades": 2.8, "H's_rate_over_D's": 1.9}}}, {"hop": "H moves among the metals", "saddles_on_the_way": 1, "H_moves_Å": [3.73], "film's_change": {"furthest_move": "O by 0.81 Å", "move_over_0.5_Å": "2 O, 1 Sn and 1 Ga", "bonds_broken": "2 Ga–O and 1 Sn–O", "bonds_made": "1 Ga–O"}, "saddle": {"its_unstable_mode_moves_most": "H", "hydrogen": [{"nearest_O_Å": 2.18, "its_metals": "Sn at 1.74 Å (4 O)", "Bader_charge_e": -0.34}], "atoms_within_3.5_Å_of_the_moving_H_xyz": "H 0.00 0.00 0.00; Sn 0.19 -1.37 -1.06; O 1.20 1.33 1.25; O -1.53 -1.78 -0.24; O 2.17 -0.68 -0.95; Ga 2.54 0.18 0.68; Ga -0.26 1.20 2.58; O -0.17 -0.24 -2.85; O -1.98 0.35 2.31; O -0.25 2.84 -1.37; Ga -0.19 1.61 -2.81; Sn 0.83 3.17 0.39; O 0.10 -0.51 3.31; O -0.77 2.94 1.62", "imaginary_wavenumber_cm⁻¹": 259}, "end": {"hydrogen_is": "H on metal", "hydrogen": [{"nearest_O_Å": 2.488, "its_metals": "Sn at 1.76 Å (5 O)", "Bader_charge_e": -0.39}]}, "end_over_the_start_eV": {"r²SCAN": 0.86, "HSE06": 0.81, "DD-PBE0": 0.79, "HISS": 0.78, "HSE06, relaxed": 0.79}, "barrier_eV": {"r²SCAN": 1.62, "HSE06": 1.57, "DD-PBE0": 1.57, "HISS": 1.6, "HSE06, relaxed": 1.56}, "barrier's_range_across_methods": {"eV": 0.06, "percent_of_their_mean": 3}, "zero-point_change_eV": 0.01, "rates": {"100 °C": {"prefactor_THz": 0.67, "log10_of_the_rate_per_second": {"r²SCAN": -10.1, "HSE06": -9.4, "DD-PBE0": -9.3, "HISS": -9.7, "HSE06, relaxed": -9.3}, "range_in_decades": 0.7, "H's_rate_over_D's": 1.3}, "250 °C": {"prefactor_THz": 0.7, "log10_of_the_rate_per_second": {"r²SCAN": -3.8, "HSE06": -3.3, "DD-PBE0": -3.3, "HISS": -3.5, "HSE06, relaxed": -3.2}, "range_in_decades": 0.5, "H's_rate_over_D's": 1.3}, "400 °C": {"prefactor_THz": 0.72, "log10_of_the_rate_per_second": {"r²SCAN": -0.3, "HSE06": 0.1, "DD-PBE0": 0.1, "HISS": -0.1, "HSE06, relaxed": 0.1}, "range_in_decades": 0.4, "H's_rate_over_D's": 1.3}}}]}], "note_on_the_runs": "A run of rough relaxations has up to four, with the time of all and the steps of the longest.", "run_times": ["rough r²SCAN relaxations of a search, in our DFT code, 9 runs (154 atoms): 484 to 988 s each on 4 vCPUs (AMD EPYC, Intel Xeon).", "rough r²SCAN bands, with their saddles and descents, in our DFT code, 21 runs (154 atoms): 557 to 3,015 s each on 4 vCPUs (AMD EPYC, Intel Xeon).", "r²SCAN saddle search and single point, in our DFT code, 4 runs (154 atoms): 188 to 302 s each on 8 vCPUs (AMD EPYC, Intel Xeon).", "single points in HSE06, DD-PBE0, HISS, with the search for lower states, in our DFT code, 5 runs (154 atoms): 39 to 69 s each on one H100.", "HSE06 saddle search and single point, in our DFT code, 2 runs (154 atoms): 695 to 934 s each on 16 vCPUs (AMD EPYC).", "r²SCAN relaxation and single point, in our DFT code, 3 runs (154 atoms): 148 to 464 s each on 8 vCPUs (AMD EPYC, Intel Xeon).", "HSE06 relaxation and single point, in our DFT code, 2 runs (154 atoms): 23 to 36 s each on one H100.", "the whole cell's rough r²SCAN force constants, by finite differences, in our DFT code, 4 runs (154 atoms): 145 to 156 s each on one H100.", "HSE06 saddle search and single point, in our DFT code (154 atoms): 31 s on one H100.", "HSE06 relaxation and single point, in our DFT code (154 atoms): 616 s on 16 vCPUs (AMD EPYC).", "single points in HSE06, DD-PBE0, HISS, with the search for lower states, in our DFT code (154 atoms): 1,584 s on 16 vCPUs (Intel Xeon)."]}